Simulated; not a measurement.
{"formula": "MnPd3Pt2", "space_group": "Cmmm", "property": "altermagnetism and spin splitting", "method": {"name": "r²SCAN", "program": "dft", "known_error": "Its classing of a given order agreed with a second analysis for all 137 antiferromagnets in our tests, so it is as sure as the calculated order and structure."}, "notes": ["The values leave out spin–orbit coupling.", "The remaining notes are on the crystal's structure and ground state.", "r²SCAN can give a metal moments that are too large, or that the real one lacks, and can choose the wrong order."], "structure": {"cell": {"a": 3.877, "b": 11.767, "c": 3.924}, "sites": [["Mn", "2a", 0, 0, 0], ["Pd", "2c", 0.5, 0, 0.5], ["Pd", "4i", 0, 0.3365, 0], ["Pt", "4j", 0, 0.1659, 0.5]], "relaxed_in": "r²SCAN", "starting_structure": "a guess, made by putting other elements into another crystal's structure, and relaxing or resizing it with learned potentials"}, "values": {"is_altermagnet": false, "largest_spin_moment_within_a_sphere_μB": 4.13}, "ground_state": {"method": "r²SCAN", "program": "dft", "energy_above_hull_meV_per_atom": 8, "magnetic_order": "antiferromagnetic"}, "notes_on_the_results": {"notes": ["In the calculated order, spins are parallel out to 5.52 Å, and opposed in all of the Mn–Mn pairs at 6.19 Å and in all at 7.33 Å. The real crystal's pattern can be another.", "It isn't an altermagnet, since a translation takes one spin's atoms to the other's, which makes the two spins' bands the same at every k-point. None of the orders that were searched is one."]}}